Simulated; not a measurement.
{"formula": "Hf3NbAl2", "space_group": "P-3m1", "property": "plasma frequency and Fermi velocity", "method": {"name": "r²SCAN", "program": "The DFT code and BoltzTraP2 26.3.1", "known_error": "In our tests on 28 metals, its plasma frequencies missed the measured ones by 13% in the median and were mostly too high, most of all in the magnets Fe and FeSn, at 1.7 and 2.6 times the measured."}, "notes": ["BoltzTraP2 interpolated the bands from 1791 irreducible k-points. The sums over the Fermi surface are at 300 K, without spin–orbit coupling. The plasma frequency is Drude's, unscreened. All electrons are taken to have one mean free path λ, which isn't calculated. Correlations that make electrons heavier are left out.", "These are the figures of the magnetic order that is given, and can change much with that order."], "caution": "The crystal's structure or ground state is in some doubt; see the notes after the results.", "structure": {"cell": {"a": 4.794, "c": 5.747}, "sites": [["Hf", "1a", 0, 0, 0], ["Hf", "2d", "1/3", "2/3", 0.2817], ["Nb", "1b", 0, 0, 0.5], ["Al", "2d", "1/3", "2/3", 0.7699]], "relaxed_in": "r²SCAN", "starting_structure": "a guess, made by putting other elements into another crystal's structure, and relaxing or resizing it with learned potentials"}, "values": {"plasma_frequency_eV": 2.7, "rms_fermi_velocity_1e5_m_per_s": 2.48, "resistivity_times_mean_free_path_1e-16_ohm_m2": 18.4, "lowest_plasma_frequency_eV": 2.48, "highest_plasma_frequency_eV": 3.09, "resistivity_times_mean_free_path_along_best_axis_1e-16_ohm_m2": 15.3, "resistivity_times_mean_free_path_along_worst_axis_1e-16_ohm_m2": 20.5}, "ground_state": {"method": "r²SCAN", "program": "dft", "energy_above_hull_meV_per_atom": 31, "magnetic_order": "antiferromagnetic", "kind_of_order_is_decided_in_this_method": false}, "notes_on_the_results": {"notes": ["The plasma frequency is 2.48 eV in the ab plane and 3.09 along c, with a root mean square of 2.70. On their own k-mesh, these sums have 0.86 states per eV and atom at the Fermi level.", "The resistivity times λ is 20.5 × 10⁻¹⁶ Ω m² in the ab plane and 15.3 along c, with a harmonic mean of 18.4.", "The remaining notes are on the crystal's structure and ground state.", "The magnetic order is undecided, since the lowest states are too close to rank with confidence. DFT often gives a metal weak moments that the real one lacks, so this one's may not be real."]}, "run_times": {"this_property": ["r²SCAN single point with band energies, 11 runs (12 atoms, 540 k-points, spin-polarised): from 26 s (bands at 50 k-points) to 82 s (bands at 830 k-points) on 16 vCPUs (AMD EPYC), summing to 11 min.", "BoltzTraP2, band interpolation and Boltzmann transport, 5 runs (12 atoms, 18 bands): from 4 s (285 irreducible k-points) to 24 s (1,791 irreducible k-points) on 4 vCPUs (AMD EPYC), summing to 46 s.", "Together these used 2.9 vCPU-hours."]}}